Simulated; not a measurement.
{"formula": "RaHoAgS3", "space_group": "C2/m", "property": "band gap", "method": {"name": "HSE06, without phonons or spin–orbit coupling, but for the values that name the coupling", "program": "our DFT code", "known_error": "In our tests on 80 compounds of Cu or Ag, HSE06 missed the measured gap by 0.35 eV on average, and was usually too narrow."}, "notes": ["Real 4f levels can lie within the gap, and absorb light below it.", "Coordinates of k are in the reciprocal axes of the conventional cell.", "The remaining notes are on the crystal's structure and ground state.", "Nearly all the compounds of Ra from which the hull is built are copies of like elements' compounds, so a missing competing phase is likelier than usual.", "Ho is calculated as trivalent, with its 4f electrons held in the core, so their moment and levels are left out. Its PAW file is pslibrary's, regenerated with an added f projector that was set by agreement with VASP.", "The ground state's values with spin–orbit coupling are our DFT code's without it, plus the changes that VASP finds in r²SCAN, since our DFT code can't add it with our PAW files that hold 4f electrons in the core."], "values": {"band_gap_eV": 1.97, "gap_type": "indirect", "valence_top_at": "Γ", "conduction_bottom_at": "zone-boundary point k = (1, 0, 0)", "least_direct_gap_eV": 2.02, "least_direct_gap_at": "zone-boundary point k = (1, 0, 0)", "band_gap_with_spin_orbit_eV": 1.95, "least_direct_gap_with_spin_orbit_eV": 2.0}, "structure": {"cell": {"a": 17.529, "b": 4.064, "c": 8.636, "beta": 102.39}, "sites": [["Ag", "4i", 0.0177, 0, 0.7091], ["Ra", "4i", 0.3629, 0, 0.9294], ["Ho", "4i", 0.3373, 0, 0.4224], ["S", "2a", 0, 0, 0], ["S", "2d", 0, 0.5, 0.5], ["S", "4i", 0.1755, 0, 0.373], ["S", "4i", 0.1739, 0, 0.7932]], "relaxed_in": "r²SCAN+rVV10", "starting_structure": "a guess, made by putting other elements into another crystal's structure, with its cell estimated from like compounds, by learned potentials and a fit to DFT's volumes"}, "ground_state": {"method": "r²SCAN+rVV10", "program": "our DFT code", "energy_above_hull_meV_per_atom": 19, "band_gap_eV": 1.34, "band_gap_with_spin_orbit_eV": 1.32, "magnetic_order_without_4f_moments": "none"}, "notes_on_the_results": {"notes": ["The gap with spin–orbit coupling is HSE06's, less the 0.02 eV that the coupling takes from the gap in VASP's r²SCAN on this structure. That is only an estimate. The least direct gap with it is estimated in the same way. The coupling can't be added in our DFT code, since our PAW files with 4f electrons in the core are only scalar-relativistic."]}, "run_times": {"this_property": ["Our DFT code, HSE06 single point with band energies (12 atoms, 64 k-points, bands at 3 k-points): 4.0 min on 32 vCPUs (Intel Xeon)."]}}